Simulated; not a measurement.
{"formula": "Fr3Ca2At2Br5", "space_group": "I4/mmm", "property": "Bader charges", "method": {"name": "r²SCAN+rVV10, with Bader's analysis of the density", "program": "our DFT code", "known_error": "In our tests on over 100 crystals, our DFT code's and VASP's mean charges of an element differed by 0.01 e in the median, and by about 0.3 e at most, in perchlorates, where our DFT code's match a calculation with all the electrons."}, "notes": ["A Bader charge is not an oxidation state: in a salt it's usually smaller, and in an alloy it also counts how the atoms share the space.", "Our own script averages the atoms' charges, and gives any maximum of the density on a bond between two like atoms of a non-metal or metalloid to those atoms.", "The values leave out spin–orbit coupling.", "The remaining notes are on the crystal's structure and ground state.", "Nearly all the compounds of At and Fr from which the hull is built are copies of like elements' compounds, so a missing competing phase is likelier than usual.", "Spin–orbit coupling, left out unless a result names it, is strong in At. In our r²SCAN tests it raised four astatides' formation energies by 0.2 eV per At atom, lowered KAtF₄'s by as much, and narrowed the astatides' gaps by up to 0.9 eV.", "The gap in r²SCAN+rVV10 is typically 20 to 30% too narrow, by our tests.", "With spin–orbit coupling a gap in r²SCAN+rVV10 is usually too narrow, so it needn't be nearer the real one than the gap without."], "structure": {"cell": {"a": 5.701, "c": 30.782}, "sites": [["Fr", "2a", 0, 0, 0], ["Fr", "4e", 0, 0, 0.1745], ["Ca", "4e", 0, 0, 0.4072], ["At", "4e", 0, 0, 0.3033], ["Br", "2b", 0, 0, 0.5], ["Br", "8g", 0, 0.5, 0.0896]], "relaxed_in": "r²SCAN+rVV10", "starting_structure": "a guess, made by putting other elements into another crystal's structure, with its cell estimated from like compounds, by learned potentials and a fit to DFT's volumes"}, "values": {"mean_charges_e": {"Fr": 0.84, "Ca": 1.55, "At": -0.77, "Br": -0.81}, "mean_basin_volumes_Å3": {"Fr": 44.9, "Ca": 13.6, "At": 65.0, "Br": 40.4}}, "ground_state": {"method": "r²SCAN+rVV10", "program": "our DFT code", "energy_above_hull_meV_per_atom": 0, "magnetic_order": "none"}, "run_times": {"this_property": ["Our DFT code, r²SCAN+rVV10 single point with Bader charges (12 atoms, 100 k-points): 67 s on 4 vCPUs (Intel Xeon)."]}}